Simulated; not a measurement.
{"formula": "Ag2P7", "space_group": "C2/m", "property": "Bader charges", "method": {"name": "r²SCAN, with Bader's analysis of the density", "program": "our DFT code", "known_error": "In our tests on over 100 crystals, our DFT code's and VASP's mean charges of an element differed by 0.01 e in the median, and by about 0.3 e at most, in perchlorates, where our DFT code's match a calculation with all the electrons."}, "notes": ["Sites are numbered by element in the order of the structure's list, and are given only where an element's atoms differ by 0.05 e or more.", "A Bader charge is not an oxidation state: in a salt it's usually smaller, and in an alloy it also counts how the atoms share the space.", "Our own script averages the atoms' charges, and gives any maximum of the density on a bond between two like atoms of a non-metal or metalloid to those atoms.", "The remaining notes are on the crystal's structure and ground state.", "The gap in r²SCAN is typically 20 to 30% too narrow, by our tests."], "values": {"mean_charges_e": {"Ag": 0.23, "P": -0.06}, "charges_of_unlike_sites_e": {"P1": -0.1, "P2": -0.17, "P3": -0.13, "P4": -0.1, "P5": -0.05, "P6": -0.05, "P7": 0.01, "P8": -0.04, "P9": -0.07}, "mean_basin_volumes_Å3": {"Ag": 21.8, "P": 20.0}}, "structure": {"cell": {"a": 13.415, "b": 7.597, "c": 15.304, "beta": 109.7}, "sites": [["Ag", "4i", 0.0392, 0, 0.3548], ["Ag", "4i", 0.1548, 0, 0.9687], ["Ag", "4i", 0.2736, 0, 0.5677], ["Ag", "4i", 0.3909, 0, 0.205], ["P", "4i", 0.1169, 0, 0.794], ["P", "4i", 0.2334, 0, 0.3937], ["P", "4i", 0.3549, 0, 0.0365], ["P", "4i", 0.4717, 0, 0.6362], ["P", "8j", 0.0181, 0.2668, 0.5759], ["P", "8j", 0.089, 0.2776, 0.0223], ["P", "8j", 0.1215, 0.3503, 0.1707], ["P", "8j", 0.1937, 0.2521, 0.6256], ["P", "8j", 0.2094, 0.2253, 0.777]], "relaxed_in": "r²SCAN", "starting_structure": "a guess, made by putting other elements into another crystal's structure, and relaxing or resizing it with learned potentials"}, "ground_state": {"method": "r²SCAN", "program": "our DFT code", "energy_above_hull_meV_per_atom": 4, "magnetic_order": "none"}, "run_times": {"this_property": ["Our DFT code, r²SCAN single point with Bader charges (36 atoms, 64 k-points): 28 s on 16 vCPUs (AMD EPYC)."]}}